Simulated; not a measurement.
{"formula": "YZn3N3", "space_group": "P6_3/mmc", "property": "elastic stiffness", "method": {"name": "r²SCAN, from the stresses under strains of about 1% with the atoms relaxed, at 0 K", "program": "dft", "known_error": "In our tests of r²SCAN on semiconductors and insulators without moments, the bulk modulus was typically 6% from the measured one (167 crystals), and the shear modulus 4%, mostly too high (57)."}, "notes": ["The constants are the independent ones, in Voigt's notation, with x along a and y in the plane of a and b.", "The first three moduli are a polycrystal's, as Hill's means of Reuss's and Voigt's bounds, and they give the sound speeds and the Debye temperature. The hydrostatic bulk modulus is a single crystal's, in the limit of zero pressure. The minimum conductivity is Cahill's estimate of what vibrations alone would carry in the same solid fully disordered, at high temperature, and isn't the crystal's.", "An elastically stable crystal can still have unstable vibrations."], "values": {"bulk_modulus_GPa": 156, "shear_modulus_GPa": 89.0, "young_modulus_GPa": 224, "poisson_ratio": 0.26, "elastically_stable": true, "elastic_constants_GPa": {"C11": 297, "C12": 113, "C13": 75.3, "C33": 289, "C44": 76.0}, "density_g_per_cm3": 6.3, "hydrostatic_bulk_modulus_GPa": 156, "bulk_modulus_bounds_GPa": [156, 157], "shear_modulus_bounds_GPa": [87.9, 90.0], "universal_anisotropy_index": 0.12, "bulk_over_shear_modulus": 1.76, "young_moduli_along_x_y_z_GPa": [246, 246, 262], "linear_compressibilities_along_x_y_z_per_TPa": [2.0, 2.0, 2.42], "longitudinal_sound_speed_km_per_s": 6.61, "transverse_sound_speed_km_per_s": 3.76, "mean_sound_speed_km_per_s": 4.18, "debye_temperature_K": 539, "minimum_lattice_thermal_conductivity_W_per_m_K": 1.5}, "structure": {"cell": {"a": 3.4, "c": 17.219}, "sites": [["Y", "2a", 0, 0, 0], ["Zn", "2c", "1/3", "2/3", 0.25], ["Zn", "4f", "1/3", "2/3", 0.6329], ["N", "2d", "1/3", "2/3", 0.75], ["N", "4f", "1/3", "2/3", 0.0803]], "relaxed_in": "r²SCAN", "starting_structure": "a guess, made by putting other elements into a structure that a learned potential had relaxed, and scaling its cell"}, "ground_state": {"method": "r²SCAN", "program": "dft", "energy_above_hull_meV_per_atom": 0, "magnetic_order": "none"}, "notes_on_the_results": {"notes": ["The remaining notes are on the crystal's structure and ground state.", "At its size, the gap in r²SCAN is typically 20 to 40% too narrow, by our tests, and can be under half the real one."]}, "run_times": {"this_property": ["r²SCAN relaxation in a fixed cell for the elastic constants, 5 runs (14 atoms, 432 k-points): from 5 s (1 step) to 54 s (4 steps) on 16 vCPUs, summing to 1.9 min."]}}